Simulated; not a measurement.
{"material": "amorphous Si₇₈Al₁₇Ta₅ oxide", "family": "silicate, aluminate and oxynitride glasses", "design": {"Al": 17, "Mg": 0, "Sr": 0, "La": 0, "Y": 0, "Sc": 0, "Ta": 5, "Ti": 0, "nitrogen": 0}, "nominal_atomic_percent": {"Si": 26.53, "Al": 5.78, "Ta": 1.7, "O": 65.99}, "method": "One small cell of this glass, which a learned potential quenched from the melt. r²SCAN in the DFT code relaxed the atoms without spin, in a cell whose volume the potential had set, and HSE06 was run on the result. A gap lies between a cell's highest filled and lowest empty levels at Γ, so tail and defect states count. The formation energy is from the elements' crystals and O₂ and N₂ molecules, with no correction. The quench is many orders of magnitude faster than any real melt's, and the glass has no hydrogen or pores, so a deposited film may be denser or lighter. This composition may crystallise or unmix when it is really melted.", "check_against_measurements": "None of these values has been checked against measurements.", "atoms_in_the_cell": {"Al": 4, "O": 53, "Si": 21, "Ta": 2}, "shows_crystalline_order": false, "formation_energy_ev_per_atom": -2.932, "r2scan_gap_ev": 3.377, "hse06_gap_ev": 4.598, "relaxation": {"converged": true, "steps": 8, "energy_change_ev": -0.169, "largest_force_left_ev_per_angstrom": 0.036}, "structure_from_the_learned_potential": {"cubic_cell_side_angstrom": 10.64, "positions_angstrom": {"Al": [[10.48, 0.704, 1.551], [6.087, 0.135, 5.313], [7.746, 4.229, 8.008], [7.534, 8.224, 4.126]], "O": [[1.386, 1.496, 1.514], [0.045, 10.246, 9.082], [4.267, 7.633, 5.89], [4.869, 4.137, 0.281], [8.031, 3.505, 4.008], [9.516, 0.675, 2.971], [0.181, 2.007, 7.508], [8.102, 7.098, 5.288], [0.222, 6.45, 1.438], [9.913, 3.792, 5.859], [4.861, 8.559, 0.917], [1.144, 4.406, 7.735], [7.919, 8.35, 7.586], [8.111, 0.165, 8.463], [8.572, 3.38, 1.368], [7.638, 10.012, 4.568], [5.708, 1.741, 4.805], [8.48, 5.749, 7.64], [1.656, 5.494, 10.038], [1.781, 8.226, 5.696], [9.369, 1.319, 0.116], [2.489, 6.766, 7.829], [6.133, 9.034, 9.325], [9.006, 1.359, 5.408], [4.031, 3.771, 4.302], [1.138, 8.015, 9.948], [6.3, 4.525, 8.828], [8.448, 8.402, 2.623], [3.654, 4.56, 8.625], [5.964, 7.667, 3.81], [3.986, 1.632, 0.672], [8.605, 3.008, 9.22], [4.818, 9.883, 4.609], [8.163, 5.69, 2.242], [4.872, 6.596, 9.736], [6.624, 2.082, 0.146], [7.564, 3.163, 6.665], [3.485, 8.086, 3.328], [2.668, 7.264, 1.191], [0.069, 9.726, 1.029], [9.289, 8.116, 10.286], [5.592, 2.813, 2.418], [2.653, 5.656, 5.576], [1.961, 5.071, 3.236], [6.985, 7.206, 0.414], [0.199, 7.057, 3.974], [2.897, 10.019, 1.636], [10.206, 9.552, 4.887], [1.729, 3.25, 5.427], [10.209, 4.534, 3.097], [3.47, 1.476, 3.216], [10.2, 7.493, 6.6], [6.143, 10.308, 6.967]], "Si": [[2.799, 7.095, 6.271], [4.649, 8.316, 4.437], [4.722, 2.403, 3.74], [5.675, 7.86, 10.358], [7.019, 9.581, 8.066], [0.234, 8.097, 5.26], [3.496, 8.53, 1.78], [8.675, 4.237, 2.736], [9.152, 0.083, 4.401], [8.167, 2.509, 0.114], [0.62, 3.364, 6.625], [1.451, 6.797, 0.297], [2.23, 5.311, 8.516], [4.957, 4.973, 9.515], [8.567, 2.948, 5.452], [5.237, 2.666, 0.853], [0.534, 5.806, 3.003], [10.613, 9.073, 10.23], [2.902, 1.004, 1.759], [8.618, 7.101, 6.806], [2.596, 4.394, 4.606]], "Ta": [[8.631, 7.25, 1.249], [9.65, 1.132, 8.734]]}}, "structure_relaxed_by_dft": {"cubic_cell_side_angstrom": 10.64, "positions_angstrom": {"Al": [[10.509, 0.702, 1.581], [6.041, 0.122, 5.295], [7.738, 4.216, 7.999], [7.523, 8.205, 4.121]], "O": [[1.393, 1.521, 1.558], [10.612, 10.296, 9.138], [4.261, 7.624, 5.843], [4.843, 4.16, 0.263], [8.067, 3.468, 4.036], [9.505, 0.671, 2.976], [0.154, 2.032, 7.544], [8.146, 7.105, 5.268], [0.244, 6.426, 1.431], [9.92, 3.783, 5.869], [4.875, 8.584, 0.905], [1.145, 4.425, 7.726], [7.984, 8.332, 7.572], [8.089, 0.174, 8.415], [8.592, 3.407, 1.398], [7.618, 9.997, 4.551], [5.734, 1.743, 4.8], [8.504, 5.712, 7.61], [1.683, 5.511, 10.007], [1.788, 8.247, 5.65], [9.349, 1.319, 0.143], [2.494, 6.803, 7.813], [6.182, 8.996, 9.315], [9.021, 1.318, 5.422], [4.056, 3.781, 4.375], [1.037, 8.0, 9.897], [6.317, 4.559, 8.842], [8.422, 8.419, 2.582], [3.669, 4.58, 8.583], [5.958, 7.67, 3.788], [3.984, 1.67, 0.69], [8.605, 3.013, 9.257], [4.787, 9.884, 4.559], [8.176, 5.7, 2.338], [4.858, 6.61, 9.714], [6.616, 2.136, 0.177], [7.599, 3.085, 6.703], [3.485, 8.062, 3.283], [2.66, 7.327, 1.103], [0.131, 9.732, 1.053], [9.223, 8.182, 10.358], [5.567, 2.883, 2.434], [2.592, 5.652, 5.609], [1.998, 5.049, 3.243], [6.94, 7.137, 0.435], [0.208, 7.014, 3.971], [2.916, 10.051, 1.639], [10.166, 9.491, 4.845], [1.731, 3.235, 5.437], [10.25, 4.497, 3.111], [3.489, 1.507, 3.228], [10.25, 7.439, 6.602], [6.137, 10.222, 6.932]], "Si": [[2.794, 7.118, 6.248], [4.635, 8.316, 4.399], [4.732, 2.428, 3.765], [5.666, 7.857, 10.351], [7.03, 9.532, 8.03], [0.237, 8.066, 5.248], [3.494, 8.555, 1.755], [8.701, 4.24, 2.782], [9.132, 0.052, 4.395], [8.17, 2.531, 0.152], [0.632, 3.363, 6.63], [1.431, 6.808, 0.263], [2.248, 5.338, 8.48], [4.953, 4.983, 9.501], [8.594, 2.909, 5.477], [5.218, 2.711, 0.872], [0.574, 5.777, 3.001], [10.567, 9.092, 10.265], [2.916, 1.033, 1.78], [8.665, 7.07, 6.787], [2.603, 4.387, 4.634]], "Ta": [[8.571, 7.226, 1.258], [9.593, 1.163, 8.74]]}}, "run_times": ["a learned potential's quench at 7 K/ps in LAMMPS, 4 melts to a run, 4 runs (400 atoms): 3,876 to 3,936 s each on 4 vCPUs (AMD EPYC).", "a learned potential's quench of 6 small cells in LAMMPS (79 atoms): 328 s on 4 vCPUs (AMD EPYC).", "r²SCAN relaxation, 6 runs (79 to 80 atoms): 21 to 51 s each on 16 vCPUs (AMD EPYC).", "r²SCAN single point, 6 runs (79 to 80 atoms): 8 to 11 s each on 16 vCPUs (AMD EPYC).", "HSE06 single point, 6 runs (79 to 80 atoms): 18 to 23 s each on 16 vCPUs (AMD EPYC, Intel Xeon)."]}